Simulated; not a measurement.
{"reaction": "Ru(EtCp)(dmpd) + Si(OH)4 → Ru(OSi(OH)3)(dmpd) + EtCpH", "site": "Si(OH)4 stands for a silanol, in a model with no Si–H. The surface is silica.", "what": "Exchange. It breaks Ru–C and H–O, and makes Ru–O and H–C.", "abbreviations": {"dmpd": "2,4-dimethylpentadienyl, C7H11", "EtCpH": "1-ethylcyclopentadiene, C7H10", "EtCp": "ethylcyclopentadienyl, C7H9"}, "about": "In area-selective deposition, unwanted growth often starts at a few sites or flaws of the surface that should stay bare. This is one first reaction at such a site, of a precursor, a fragment of one, an inhibitor, a co-reactant or a by-product. The second reactant is a small molecule that stands for one site of a surface, and its other groups only cap the bonds that would go on into the solid. It's free in the gas, so it lacks the solid's stiffness, crowding and neighbouring sites, and a cap that bends round and binds can set a value or a trend. Each molecule is taken as a monomer, though some dimerise, as many of Al's do. The entropies and rates are those of two free molecules, so they don't give a chance of sticking to a surface. The reaction was listed by rule, so the same pair may react faster in another way, and its molecules may never have been made. A complex may be held by a cap, and needn't be the lowest. Formulas show which atoms were joined at the start, and no multiple bonds.", "method": {"program": "PySCF 2.15.1, in Gaussian basis sets with density fitting. Elements beyond Kr have scalar-relativistic core potentials, and lighter ones no relativity.", "search": "The learned potential OrbMol-v2 searched each molecule's shapes, conformers and spins. It sought the path from random guesses with the bonds half made, and by drawing the free molecules together, and followed each saddle down on both sides. Isomers of one complex are taken to interconvert freely.", "structures": "The lowest few forms of each molecule and the lowest path's saddles were relaxed in ωB97X-D3(BJ), in def2-TZVP with def2-SVP on C and H. So were that path's intermediates, and the reactants' complex and the deepest one where the potential binds them by over 34 kJ/mol, in one whole spin. That functional also gave the harmonic vibrations (by finite differences), the dipoles, the Mayer bond orders and the Hirshfeld charges, whose free atoms are spherical, spin-restricted Hartree–Fock ones.", "energies": "Single points on those structures in def2-TZVPD, with no counterpoise correction. ωB97M-V is the main method, and each molecule has the spin that is lowest in it. Open shells are unrestricted, and so is a singlet saddle, pair's complex or molecule with a partly filled d shell, where ωB97X-D3(BJ) finds that lower. Those states were tested for stability only in that functional, from which the others start. The d⁰ molecules of Cr, Ru and Os were tested too, unless a doubt says otherwise, but are taken as open shells only where all four functionals prefer that by 8 kJ/mol or more, since exact exchange favours it. Other singlet molecules are restricted and untested. r²SCAN has no exact exchange, and usually puts barriers too low. Spin–orbit coupling is left out, but for the levels of free O, OH and halogen atoms, which are from separate first-order PBE0 runs in our DFT code.", "thermal_terms": "Ideal gases at 1 bar, of rigid rotors with unscaled harmonic vibrations, each in one conformer. The entropy of modes under about 100 cm⁻¹ is damped by Grimme's formula. All the methods share these terms.", "rates": "Transition-state theory from the free reactants over each saddle, with Eckart's tunnelling. That is in series with their meeting, as hard spheres 5 Å across, and with the products' parting, by detailed balance with such a meeting (or for a single product, with its falling apart at kT/h). They're forward rates, in the limit of high pressure, with any complex in a steady state. An error of 10 kJ/mol changes one eightfold at 300 °C. The shared entropies' error can be tenfold too, and isn't in the spread."}, "known_errors": ["Against measurements on small molecules, ωB97M-V missed three of our five marks. Its reaction enthalpies are off by 7 kJ/mol on average (8%) in 27 cases with no transition metal, which passed, and by 20 (24%) in 14 with one, which missed. Its 16 rates of abstraction are off threefold on average, which passed. Its 12 other rates are off twentyfold, and their changes between like cases by 106%, which missed. The worst are its only two of transition metals: Ti(NMe2)4 with NH3 is ten million times too slow, for no known reason, and Fe(CO)4 with H2, which changes spin, 20,000 times too fast. Its 20 activation energies are off by 7 kJ/mol (42%), which missed. In that order CCSD(T), which lacks that Ti case, is off by 6%, 16%, elevenfold, eightfold and 21%. Four more cases have no calculated rate. Nearly all the rates are of silanes and germanes, and none is of Mo, W, Ru, Rh or Ir, nor of an exchange between centres, a silylation, an addition to an oxo or a transfer of O.", "In 47 random cases with a rate, most of them small, a separate search from other random starts gave one over ten times higher in 1 (2%), by 300,000 times, and over ten times lower in 2.", "DFT refines only the potential's lowest saddle for a stage, unless that fails. ", "No site's model was checked against a measurement on a surface. So a small difference between two sites may be chance."], "molecules": {"Ru(EtCp)(dmpd)": {"spin": "singlet", "reacting_bonds": ["Ru–C 2.18 Å, order 0.47; summed over that group's 5 donor atoms, 2.23"], "charges_e": ["Ru +0.34"], "dipole_D": 1.03, "symmetry_number": 1}, "Si(OH)4": {"spin": "singlet", "reacting_bonds": ["H–O 0.96 Å, order 0.94"], "dipole_D": 0.01, "symmetry_number": 2}, "Ru(OSi(OH)3)(dmpd)": {"spin": "singlet", "reacting_bonds": ["Ru–O 2.03 Å, order 0.53"], "charges_e": ["Ru +0.41"], "dipole_D": 2.28, "symmetry_number": 1}, "EtCpH": {"spin": "singlet", "reacting_bonds": ["H–C 1.11 Å, order 0.92"], "dipole_D": 0.76, "symmetry_number": 1}}, "reaction_enthalpy_at_298_K_kJ_mol": {"ωB97M-V": 190.9, "PW6B95-D3(BJ)": 189.4, "PBE0-D3(BJ)": 191.9, "r²SCAN-D4": 173.5, "range": "18.4 kJ/mol, 10% of their mean size", "signs": "agree"}, "of_which_zero_point_kJ_mol": -1.3, "reaction_entropy_at_298_K_J_mol_K": 22.4, "ωB97M-V_reaction_free_energy_at_1_bar_kJ_mol": {"100 °C": 183.0, "200 °C": 181.8, "300 °C": 180.8, "400 °C": 179.9}, "paths": [{"whole_spin": "singlet", "tries": 200, "path": "The lowest found. A lower one may exist.", "stages": [{"saddle_between": "the reactants' complex and the products' complex, by descents on the potential, whose saddle is like this one", "imaginary_mode_cm-1": "1207i", "enthalpy_over_the_free_reactants_at_298_K_kJ_mol": {"ωB97M-V": 152.4, "PW6B95-D3(BJ)": 149.8, "PBE0-D3(BJ)": 137.1, "r²SCAN-D4": 113.5, "range": "38.9 kJ/mol, 28% of their mean size", "signs": "agree"}, "of_which_zero_point_kJ_mol": -9.7, "entropy_at_298_K_J_mol_K": -182.9, "parting": ["Ru–C 2.27 Å, order 0.45; summed over that group's 5 donor atoms, 1.16", "H–O 1.25 Å, order 0.35"], "forming": ["Ru–O 2.06 Å, order 0.34", "H–C 1.34 Å, order 0.55"], "charge_on_the_first_reactants_atoms_e": 0.17, "structure_Å": "Ru 0.00 0.00 0.00; C 0.45 -1.62 1.23; H 0.91 -2.48 0.73; H -0.33 -1.91 1.94; C 1.34 -0.53 1.51; C 2.83 -0.69 1.32; H 3.28 -1.13 2.23; H 3.34 0.27 1.12; H 3.04 -1.38 0.49; C 0.83 0.76 1.84; H 1.57 1.57 1.93; C -0.53 1.17 1.68; C -1.56 0.20 1.40; H -2.51 0.63 1.06; H -1.70 -0.64 2.09; C -0.84 2.64 1.64; H -1.22 2.97 2.62; H -1.62 2.85 0.89; H 0.05 3.25 1.39; C -2.63 0.92 -3.41; H -2.42 -0.10 -3.77; H -3.48 1.32 -3.99; H -2.93 0.85 -2.36; C -1.41 1.83 -3.57; H -1.67 2.86 -3.25; H -1.13 1.89 -4.63; C -0.21 1.37 -2.78; C 0.29 1.98 -1.63; H -0.07 2.91 -1.20; C 1.47 1.25 -1.20; H 2.21 1.61 -0.48; C 1.60 0.12 -2.02; H 2.42 -0.59 -2.00; C 0.54 0.17 -3.04; H 0.64 -0.28 -4.03; O -0.41 -3.62 -1.25; H -0.65 -4.53 -1.46; Si -1.63 -2.53 -1.30; O -1.00 -1.05 -1.45; H -0.36 -0.62 -2.43; O -2.55 -2.96 -2.60; H -3.46 -2.65 -2.58; O -2.61 -2.59 0.01; H -2.39 -1.91 0.66"}], "lowest_complexes_found": [{"what": "the reactants' complex", "enthalpy_over_the_free_reactants_at_298_K_kJ_mol": {"ωB97M-V": -39.3, "PW6B95-D3(BJ)": -39.4, "PBE0-D3(BJ)": -37.8, "r²SCAN-D4": -38.1, "range": "1.6 kJ/mol, 4% of their mean size", "signs": "agree"}, "entropy_at_298_K_J_mol_K": -173.0, "parting": ["Ru–C 2.17 Å, order 0.49; summed over that group's 5 donor atoms, 2.27", "H–O 0.98 Å, order 0.86"], "forming": ["Ru–O 3.53 Å, order 0.00", "H–C 2.63 Å, order 0.00"], "charge_on_the_first_reactants_atoms_e": 0.07}]}], "rates": {"°C": [100, 200, 300, 400], "log10_rate_constant_cm3_per_molecule_and_s": {"ωB97M-V": [-37.5, -33.0, -30.0, -27.9], "PW6B95-D3(BJ)": [-37.1, -32.7, -29.8, -27.7], "PBE0-D3(BJ)": [-35.6, -31.3, -28.6, -26.7], "r²SCAN-D4": [-32.8, -28.7, -26.5, -24.9], "range": [4.7, 4.3, 3.5, 3.0]}, "ωB97M-V_log10_chance_per_collision": [-27.9, -23.4, -20.5, -18.5], "ωB97M-V_limited_at_300_°C_by": "a saddle", "ωB97M-V_tunnelling_factor_at_the_highest_saddle": [1.0, 1.0, 1.0, 1.0]}, "doubts": ["Some of these results are doubtful; see the notes after them."], "notes_on_the_results": {"doubts": ["In the product the new group has bent back and binds the metal again (Ru–O 2.22 Å, order 0.22), which lowers its enthalpy and entropy. A surface may not allow that, unless it's by a neighbouring group of the site itself.", "On the potential the singlet saddle's descent towards the reactants stops in a strained form, about 121 kJ/mol over them. The way between the two wasn't sought, so the barrier may be higher."]}, "run_times": ["search over shapes, conformers and spins, with the learned potential OrbMol-v2, 2 runs (27 to 35 atoms): 134 to 311 s each on 16 vCPUs (AMD EPYC).", "ωB97X-D3(BJ) relaxations and vibrations, and single points in four functionals, in PySCF, 2 runs (27 to 35 atoms): 6,441 to 7,988 s each on 16 vCPUs (AMD EPYC).", "search over shapes, conformers and spins, with the learned potential OrbMol-v2, 2 runs (9 to 17 atoms): 23 to 39 s each on 4 vCPUs (AMD EPYC, Intel Xeon).", "ωB97X-D3(BJ) relaxations and vibrations, and single points in four functionals, in PySCF (9 atoms): 128 s on 8 vCPUs (AMD EPYC).", "ωB97X-D3(BJ) relaxations and vibrations, and single points in four functionals, in PySCF (17 atoms): 633 s on 4 vCPUs (AMD EPYC).", "search for a reaction's path, with the learned potential OrbMol-v2 (44 atoms): 3,194 s on 16 vCPUs (AMD EPYC).", "ωB97X-D3(BJ) saddle search and vibrations, and single points in four functionals, in PySCF (44 atoms): 10,731 s on 32 vCPUs (AMD EPYC).", "ωB97X-D3(BJ) relaxation of a complex, its vibrations, and single points in four functionals, in PySCF (44 atoms): 14,560 s on 32 vCPUs (AMD EPYC).", "search for a reaction's path, with the learned potential OrbMol-v2 (44 atoms): 2,872 s on 32 vCPUs (AMD EPYC)."]}